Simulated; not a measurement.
{"property": "segregation of a dopant, solute or vacancy to a planar fault", "host": "W", "host_structure": "bcc", "fault": "top of the slip by 1/2[1 1 -1] on (1 1 2)", "guest": "Te on a site of W", "series": ["Guests on sites of W at the top of the slip by 1/2[1 1 -1] on (1 1 2) in bcc W"], "definition": "A segregation energy is that of the cell with the guest at a site, less that with it at the reference, 11.1 Å from the fault's middle. A negative one means that the fault binds the guest. The crystal has slipped by 0.43 of the vector, where its energy is highest, so a negative one lowers the barrier to slip.", "method": "r²SCAN, with plane waves and PAW, in a fixed periodic cell of 102 sites, in which the faults lie 22 Å apart and the guest 9.0 Å from its images. The learned potential PET-MAD, which knows no charge, relaxed 15 starts, with the guest or its neighbours pushed off each site. r²SCAN relaxed every atom, from each ideal site, keeping each start's symmetry, with each atomic plane's centre held sideways. The plane waves faded out smoothly about a cutoff of 330 eV, with Gaussian smearing of 0.2 eV, and energies are taken to zero width. It was relaxed on 4×4×1 k-points, and its energy is on 7×7×2. The DFT code's search for lower electronic states ran on each final structure, on the coarser mesh, and included magnetic ones. PBEsol and RPBE repeated the main sites as single points on r²SCAN's structures, at 330 and 330 eV. The structures were scaled by 0.995 for PBEsol and 1.009 for RPBE, which brings the pure host to that functional's own volume. There is no spin–orbit coupling, and no vibration or temperature. Neighbours are listed out to 3.35 Å, or to 1.22 times the nearest one's distance if that is more.", "known_errors": "These segregation energies haven't been checked against measurements. Wider or longer cells, or denser k-meshes, moved the energies of ten substitutional solutes in nonmagnetic elemental metals by 0.005 eV (5%) on average, and at most by 0.02. Larger cells weren't tried in compounds. A search with three times the starts and no symmetry changed one of 13 cases drawn at random, none of them an interstitial, by over 0.01 eV. That was Ni in TiN, by 0.06, which can leave its site in several directions. A metal's expansion is an estimate, corrected by the finer mesh's stress and a guessed stiffness, and can differ by 0.05 Å from its relaxed structure's.", "segregation_energy_on_the_site_nearest_the_fault's_middle_eV": {"r2SCAN": -1.683, "PBEsol": -1.567, "RPBE": -1.546}, "agreement": "The methods agree on the sign. They span 0.137, or 9% of their mean size.", "sites": [{"height_ang": -0.75, "segregation_energy_eV": {"r2SCAN": -1.683, "PBEsol": -1.567, "RPBE": -1.546}, "r2SCAN": {"without_the_guest": {"neighbours_ang": "2 W at 2.713, 5 W at 2.743, 1 W at 2.869, 3 W at 3.168", "bader_charge_e": -0.03}, "neighbours_ang": "3 W at 2.761, 2 W at 2.771, 1 W at 2.830, 1 W at 2.868, 1 W at 2.920, 2 W at 3.178, 1 W at 3.213", "move_off_the_site_ang": 0.03, "bader_charge_e": -0.57, "segregation_on_the_coarser_mesh_eV": -1.71}}, {"height_ang": -2.04, "segregation_energy_eV": {"r2SCAN": -0.634, "PBEsol": -0.573, "RPBE": -0.571}, "r2SCAN": {"without_the_guest": {"neighbours_ang": "1 W at 2.736, 4 W at 2.743, 2 W at 2.747, 1 W at 2.869, 1 W at 3.162, 4 W at 3.169", "bader_charge_e": 0.03}, "neighbours_ang": "1 W at 2.783, 2 W at 2.791, 1 W at 2.820, 2 W at 2.830, 2 W at 2.849, 2 W at 3.156, 2 W at 3.235, 1 W at 3.245", "move_off_the_site_ang": 0.1, "bader_charge_e": -0.56, "segregation_on_the_coarser_mesh_eV": -0.699}}, {"height_ang": -3.34, "segregation_energy_eV": {"r2SCAN": 0.006}, "r2SCAN": {"without_the_guest": {"neighbours_ang": "1 W at 2.732, 2 W at 2.738, 5 W at 2.745, 1 W at 3.158, 2 W at 3.163, 3 W at 3.170", "bader_charge_e": 0.01}, "neighbours_ang": "1 W at 2.768, 1 W at 2.790, 4 W at 2.799, 1 W at 2.803, 1 W at 2.811, 3 W at 3.188, 2 W at 3.195, 1 W at 3.199", "move_off_the_site_ang": 0.02, "bader_charge_e": -0.56, "segregation_on_the_coarser_mesh_eV": -0.051}}, {"height_ang": -9.8, "segregation_energy_eV": {"r2SCAN": 0.009}, "r2SCAN": {"without_the_guest": {"neighbours_ang": "8 W at 2.744, 6 W at 3.169", "bader_charge_e": 0.0}, "neighbours_ang": "4 W at 2.794, 4 W at 2.799, 5 W at 3.190, 1 W at 3.201", "move_off_the_site_ang": 0.01, "bader_charge_e": -0.56, "segregation_on_the_coarser_mesh_eV": -0.023}}, {"height_ang": -11.09, "role": "the reference", "stands_at_eV": 0.0, "r2SCAN": {"without_the_guest": {"neighbours_ang": "8 W at 2.744, 6 W at 3.169", "bader_charge_e": 0.0}, "neighbours_ang": "8 W at 2.796, 4 W at 3.189, 2 W at 3.196", "move_off_the_site_ang": 0.0, "bader_charge_e": -0.56}}], "relaxation_volume_at_the_reference_from_the_cell's_pressure_r2SCAN_ang3": 3.4, "clean_fault_r2SCAN": {"energy_mJ_per_m2": 2019, "expansion_along_the_normal_ang": 0.19, "volume_for_each_site_ang3": 16.05}, "perfect_crystal_r2SCAN": {"space_group": "Im-3m (229)", "unstrained_cell_to_which_the_indices_refer": {"a_ang": 3.169, "b_ang": 3.169, "c_ang": 3.169, "alpha": 90.0, "beta": 90.0, "gamma": 90.0}, "bulk_modulus_at_fixed_shape_and_sites_GPa": 319}, "structures_r2SCAN": {"about": "The atoms are those nearest the guest, in Å from it, with z along the fault's normal.", "cell_ang": [[0.0, -8.963, 0.0], [8.233, 4.482, 0.0], [0.65, -2.241, 22.181]], "at_a_height_of_-0.75_ang": ["Te 0.000 0.000 0.000", "W -0.320 2.292 1.504", "W -0.316 -2.294 1.503", "W 0.907 0.000 -2.608", "W -0.943 2.253 -1.309", "W -0.947 -2.251 -1.309", "W 0.631 0.001 2.759", "W 2.868 0.001 -0.020", "W -2.920 0.002 -0.022", "W 1.822 -2.247 -1.311", "W 1.826 2.249 -1.309", "W -1.873 0.002 -2.610", "W -2.135 0.000 2.808", "W 2.484 -2.275 1.503", "W 2.485 2.281 1.504", "W -3.022 -2.257 1.497", "W -3.027 2.260 1.496", "W 3.366 0.003 2.760", "W -0.015 -4.481 -0.046", "W -0.023 -2.239 -3.888", "W -0.023 2.242 -3.888", "W 3.660 0.001 -2.609", "W -3.686 -2.230 -1.310", "W -3.686 2.233 -1.310", "W -1.200 -2.240 4.083", "W -1.200 2.243 4.082", "W 1.546 2.245 4.078", "W 1.546 -2.243 4.079"], "at_the_reference": ["Te 0.000 0.000 0.000", "W 2.793 -0.001 0.000", "W -2.793 0.001 0.000", "W 0.930 0.000 -2.637", "W -0.930 0.000 2.637", "W 0.933 -2.285 1.317", "W -0.933 2.285 -1.317", "W 0.933 2.284 1.317", "W -0.933 -2.284 -1.317", "W 1.845 2.251 -1.305", "W -1.845 -2.251 1.305", "W 1.844 -2.252 -1.305", "W -1.844 2.252 1.305", "W 1.844 0.000 2.610", "W -1.844 0.000 -2.610", "W 3.656 2.239 1.302", "W -3.656 -2.239 -1.302", "W 3.656 -2.239 1.302", "W -3.656 2.239 -1.302", "W 0.000 4.482 0.000", "W 0.000 2.246 -3.890", "W 0.000 -2.246 3.890", "W -0.001 -2.247 -3.889", "W -3.667 0.000 2.595", "W 3.667 0.000 -2.595", "W 0.001 2.247 3.889"]}, "run_times": ["r²SCAN relaxation of the perfect crystal, in the DFT code (1 atoms): 11 s on 8 vCPUs (AMD EPYC).", "r²SCAN single points of the perfect crystal, in the DFT code (17 atoms): 306 s on 8 vCPUs (AMD EPYC).", "r²SCAN relaxations and single points along a slip, in the DFT code, 2 runs (17 atoms): 165 to 1,400 s each on 16 vCPUs (AMD EPYC).", "a search of a guest's sites and forms on the learned potential PET-MAD (102 atoms): 42 s on 16 vCPUs (AMD EPYC).", "r²SCAN runs of the wide cell without a guest, in the DFT code, 2 runs (102 atoms): 193 to 457 s each on 16 vCPUs (AMD EPYC, AMD EPYC 9755).", "r²SCAN relaxation and single point of a guest at one site, in the DFT code, 5 runs (102 atoms): 1,331 to 3,269 s each on 16 vCPUs (Intel Xeon 6975P-C, Intel Xeon Platinum 8124M).", "PBEsol search for the perfect crystal's volume, in the DFT code (1 atoms): 5 s on 8 vCPUs (AMD EPYC).", "PBEsol single points on r²SCAN's structures, in the DFT code, 3 runs (102 atoms): 751 to 1,029 s each on 16 vCPUs (AMD EPYC 9755, Intel Xeon 6975P-C).", "RPBE search for the perfect crystal's volume, in the DFT code (1 atoms): 5 s on 8 vCPUs (AMD EPYC).", "RPBE single points on r²SCAN's structures, in the DFT code, 3 runs (102 atoms): 638 to 865 s each on 16 vCPUs (Intel Xeon 6975P-C)."]}